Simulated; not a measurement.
{"reaction": "Mo(CH2CHCH2)Cp(CO)2 + AlI3 → MoCpI(CO)2 + Al(CH2CHCH2)I2", "what": "Exchange of ligands in the gas: CH2CHCH2 on Mo changes places with I on the Al of AlI3.", "abbreviations": {"Cp": "cyclopentadienyl, C5H5", "CH2CHCH2": "allyl"}, "about": "One reaction of two uncharged molecules in the gas. The first is a precursor for atomic layer or chemical vapour deposition, a fragment of one or the product of its earlier exchanges, and the other a co-reactant, etchant, by-product or radical that it may meet. Such reactions run where doses overlap, and are only analogues of those on a surface. The reaction was listed by rule, so the same pair may react faster in another way, and its molecules may never have been made. Each is taken as a monomer, though some, such as BH3 and many of Al's, dimerise. Formulas show which atoms are joined, and no multiple bonds.", "method": {"program": "PySCF 2.15.1, in Gaussian basis sets with density fitting. Elements beyond Kr have scalar-relativistic core potentials, and lighter ones no relativity.", "search": "The learned potential OrbMol-v2 searched each molecule's shapes, conformers and spins. It sought the path from random guesses with the bonds half made, and by drawing the free molecules together, and followed each saddle down on both sides. Isomers of one complex are taken to interconvert freely.", "structures": "The lowest few forms of each molecule and the lowest path's saddles were relaxed in ωB97X-D3(BJ), in def2-TZVP with def2-SVP on C and H. So were that path's intermediates, and the reactants' complex and the deepest one where the potential binds them by over 34 kJ/mol, in one whole spin. That functional also gave the harmonic vibrations (by finite differences), the dipoles, the Mayer bond orders and the Hirshfeld charges, whose free atoms are spherical, spin-restricted Hartree–Fock ones.", "energies": "Single points on those structures in def2-TZVPD, with no counterpoise correction. ωB97M-V is the main method, and each molecule has the spin that is lowest in it. Open shells are unrestricted, and so is a singlet saddle, pair's complex or molecule with a partly filled d shell, where ωB97X-D3(BJ) finds that lower. Those states were tested for stability only in that functional, from which the others start. The d⁰ molecules of Cr, Ru and Os were tested too, unless a doubt says otherwise, but are taken as open shells only where all four functionals prefer that by 8 kJ/mol or more, since exact exchange favours it. Other singlet molecules are restricted and untested. r²SCAN has no exact exchange, and usually puts barriers too low. Spin–orbit coupling is left out, but for the levels of free O, OH and halogen atoms, which are from separate first-order PBE0 runs in our DFT code.", "thermal_terms": "Ideal gases at 1 bar, of rigid rotors with unscaled harmonic vibrations, each in one conformer. The entropy of modes under about 100 cm⁻¹ is damped by Grimme's formula. All the methods share these terms.", "rates": "Transition-state theory from the free reactants over each saddle, with Eckart's tunnelling. That is in series with their meeting, as hard spheres 5 Å across, and with the products' parting, by detailed balance with such a meeting (or for a single product, with its falling apart at kT/h). They're forward rates, in the limit of high pressure, with any complex in a steady state. An error of 10 kJ/mol changes one eightfold at 300 °C. The shared entropies' error can be tenfold too, and isn't in the spread."}, "known_errors": ["Against measurements on small molecules, ωB97M-V missed three of our five marks. Its reaction enthalpies are off by 7 kJ/mol on average (8%) in 27 cases with no transition metal, which passed, and by 20 (24%) in 14 with one, which missed. Its 16 rates of abstraction are off threefold on average, which passed. Its 12 other rates are off twentyfold, and their changes between like cases by 106%, which missed. The worst are its only two of transition metals: Ti(NMe2)4 with NH3 is ten million times too slow, for no known reason, and Fe(CO)4 with H2, which changes spin, 20,000 times too fast. Its 20 activation energies are off by 7 kJ/mol (42%), which missed. In that order CCSD(T), which lacks that Ti case, is off by 6%, 16%, elevenfold, eightfold and 21%. Four more cases have no calculated rate. Nearly all the rates are of silanes and germanes, and none is of Mo, W, Ru, Rh or Ir, nor of an exchange between centres, a silylation, an addition to an oxo or a transfer of O.", "In 47 random cases with a rate, most of them small, a separate search from other random starts gave one over ten times higher in 1 (2%), by 300,000 times, and over ten times lower in 2.", "DFT refines only the potential's lowest saddle for a stage, unless that fails. "], "molecules": {"Mo(CH2CHCH2)Cp(CO)2": {"spin": "singlet", "reacting_bonds": ["Mo–C 2.20 Å, order 0.59; summed over that group's 3 donor atoms, 1.98"], "charges_e": ["Mo +0.38"], "dipole_D": 3.95, "symmetry_number": 1}, "AlI3": {"spin": "singlet", "reacting_bonds": ["Al–I 2.43 Å, order 1.29"], "charges_e": ["Al +0.35"], "dipole_D": 0.01, "symmetry_number": 6}, "MoCpI(CO)2": {"spin": "singlet", "other_spins_over_it_kJ_mol": {"triplet": {"ωB97M-V": 4.1, "PW6B95-D3(BJ)": 10.0, "PBE0-D3(BJ)": 4.8, "r²SCAN-D4": 3.7}}, "reacting_bonds": ["Mo–I 2.61 Å, order 1.13"], "charges_e": ["Mo +0.35"], "dipole_D": 4.91, "symmetry_number": 1}, "Al(CH2CHCH2)I2": {"spin": "singlet", "reacting_bonds": ["Al–C 1.95 Å, order 1.01; summed over that group's 3 donor atoms, 1.57"], "charges_e": ["Al +0.38"], "dipole_D": 2.65, "symmetry_number": 1}}, "reaction_enthalpy_at_298_K_kJ_mol": {"ωB97M-V": 117.0, "PW6B95-D3(BJ)": 120.8, "PBE0-D3(BJ)": 125.9, "r²SCAN-D4": 123.7, "range": "8.9 kJ/mol, 7% of their mean size", "signs": "agree"}, "of_which_zero_point_kJ_mol": -6.5, "reaction_entropy_at_298_K_J_mol_K": 44.9, "ωB97M-V_reaction_free_energy_at_1_bar_kJ_mol": {"100 °C": 100.7, "200 °C": 96.7, "300 °C": 92.8, "400 °C": 89.0}, "paths": [{"whole_spin": "singlet", "tries": 88, "path": "The lowest found. A lower one may exist.", "stages": [{"saddle_between": "the reactants' complex and an intermediate with both the old and the new bonds, by descents in DFT", "imaginary_mode_cm-1": "92i", "enthalpy_over_the_free_reactants_at_298_K_kJ_mol": {"ωB97M-V": 29.6, "PW6B95-D3(BJ)": 32.3, "PBE0-D3(BJ)": 32.6, "r²SCAN-D4": 45.1, "range": "15.5 kJ/mol, 44% of their mean size", "signs": "agree"}, "of_which_zero_point_kJ_mol": 1.4, "entropy_at_298_K_J_mol_K": -194.4, "parting": ["Mo–C 2.22 Å, order 0.68; summed over that group's 3 donor atoms, 1.39", "Al–I 2.54 Å, order 0.86"], "forming": ["Mo–I 3.62 Å, order 0.21", "Al–C 2.00 Å, order 0.92"], "charge_on_the_first_reactants_atoms_e": 0.41, "structure_Å": "Mo 0.00 0.00 0.00; C -1.12 1.78 -1.04; H -0.68 1.91 -2.03; H -2.21 1.74 -1.01; C -0.42 2.18 0.10; H -1.02 2.39 1.00; C 0.95 2.79 0.00; H 1.44 2.84 0.99; H 0.81 3.85 -0.31; C -0.88 -0.71 1.95; H -1.94 -0.63 2.18; C 0.14 0.21 2.34; H -0.01 1.15 2.88; C 1.38 -0.32 1.91; H 2.35 0.18 2.01; C 1.16 -1.56 1.26; H 1.94 -2.19 0.82; C -0.24 -1.82 1.29; H -0.73 -2.72 0.93; C -1.77 -0.53 -0.65; O -2.80 -0.90 -1.00; C 0.51 -0.97 -1.71; O 0.74 -1.61 -2.62; Al 2.38 2.41 -1.34; I 3.51 0.19 -0.86; I 4.06 4.23 -1.04; I 1.55 2.26 -3.71"}, {"no_barrier": "On the potential the free products can fall together into an intermediate with both the old and the new bonds with no barrier. ωB97X-D3(BJ) single points at 18 places on that approach, from +15 to -170 kJ/mol over those molecules in their lowest spins, show none over 4 kJ/mol, though one between two of them wouldn't show, and that functional and basis tend to bind more than ωB97M-V does."}], "lowest_complexes_found": [{"what": "the reactants' complex", "enthalpy_over_the_free_reactants_at_298_K_kJ_mol": {"ωB97M-V": -89.6, "PW6B95-D3(BJ)": -88.6, "PBE0-D3(BJ)": -90.5, "r²SCAN-D4": -89.3, "range": "1.9 kJ/mol, 2% of their mean size", "signs": "agree"}, "entropy_at_298_K_J_mol_K": -183.1, "parting": ["Mo–C 2.21 Å, order 0.59; summed over that group's 3 donor atoms, 1.96", "Al–I 2.49 Å, order 1.09"], "forming": ["Mo–I 4.69 Å, order 0.00", "Al–C 4.04 Å, order 0.00"], "other_bonds_between_the_two": ["O–Al 1.90 Å, order 0.61"], "charge_on_the_first_reactants_atoms_e": 0.3}, {"what": "an intermediate with both the old and the new bonds", "enthalpy_over_the_free_reactants_at_298_K_kJ_mol": {"ωB97M-V": -43.4, "PW6B95-D3(BJ)": -41.7, "PBE0-D3(BJ)": -38.8, "r²SCAN-D4": -25.8, "range": "17.6 kJ/mol, 47% of their mean size", "signs": "agree"}, "entropy_at_298_K_J_mol_K": -186.2, "parting": ["Mo–C 2.41 Å, order 0.59; summed over that group's 3 donor atoms, 0.83", "Al–I 2.60 Å, order 0.68"], "forming": ["Mo–I 2.79 Å, order 0.72", "Al–C 1.99 Å, order 0.90; summed over that group's 3 donor atoms, 0.97"], "charge_on_the_first_reactants_atoms_e": 0.2}]}], "rates": {"°C": [100, 200, 300, 400], "log10_rate_constant_cm3_per_molecule_and_s": {"ωB97M-V": [-23.9, -20.5, -19.2, -18.7], "PW6B95-D3(BJ)": [-24.4, -20.9, -19.5, -18.9], "PBE0-D3(BJ)": [-25.1, -21.4, -19.6, -18.9], "r²SCAN-D4": [-24.8, -21.7, -20.6, -19.9], "range": [1.2, 1.2, 1.4, 1.2]}, "ωB97M-V_log10_chance_per_collision": [-14.1, -10.8, -9.6, -9.1], "ωB97M-V_limited_at_300_°C_by": "a saddle", "ωB97M-V_tunnelling_factor_at_the_highest_saddle": [1.0, 1.0, 1.0, 1.0]}, "run_times": ["search over shapes, conformers and spins, with the learned potential OrbMol-v2, 4 runs (4 to 23 atoms): 13 to 249 s each on 4 vCPUs (AMD EPYC, Intel Xeon).", "ωB97X-D3(BJ) relaxations and vibrations, and single points in four functionals, in PySCF, 4 runs (4 to 23 atoms): 127 to 8,914 s each on 8 vCPUs (AMD EPYC, Intel Xeon).", "search for a reaction's path, with the learned potential OrbMol-v2 (27 atoms): 1,584 s on 16 vCPUs (AMD EPYC).", "ωB97X-D3(BJ) saddle search and vibrations, and single points in four functionals, in PySCF (27 atoms): 20,674 s on 32 vCPUs (AMD EPYC).", "ωB97X-D3(BJ) single points along a path, in PySCF (27 atoms): 3,968 s on 32 vCPUs (AMD EPYC).", "ωB97X-D3(BJ) relaxation of a complex, its vibrations, and single points in four functionals, in PySCF, 2 runs (27 atoms): 4,590 to 6,455 s each on 32 vCPUs (AMD EPYC)."]}